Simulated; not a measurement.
{"series": "Core-level shifts of the host's atoms around an interstitial guest next to a vacancy of Cd in zinc-blende CdTe", "what_changes": "the guest and the charge, and with them at times the shape or the kind of site", "about": "These values are gathered from the members' own records, and the series may have further members that aren't given here. A pair of members is compared in the methods that have both. The methods disagree on it if two put it in opposite orders, each by more than any stated margin, and it's otherwise too close to tell if one is within that margin. Signs are counted likewise. A percentage is null where the mean size is within the margin. Agreement between methods doesn't show that they're right.", "quantities": [{"quantity": "the Te 3d shift of the defect's own Te, or else of the one whose bonds it changes most, or if our count of bonds finds none, of the one within 5.5 Å that has the largest initial-state shift, against its own site in the perfect crystal (or, if it's on none, the mean of the sites), in eV", "methods_and_checks": ["Each is a ΔSCF shift in VASP, with a whole core hole, on r²SCAN's structure in a cell of 216 sites, and is positive for a higher binding energy. A small v is a vacancy. This method missed its lab check: r²SCAN's shifts of hosts' atoms were a mean 56% off those measured for the same bonds at surfaces, at interfaces and in films, mostly too large at charged defects and too small at neutral ones, and its shifts of guests were 89% off. That of Si–H in silicon had the wrong sign, and no metal's line was checked."], "members": [{"member": "v_Cd–H_i(+1)", "note": "The Te is on or near a site of its own, 1.7 Å from the nearest part of the defect, and has 1 H at 1.67 Å and 3 Cd at 2.90 to 2.92 Å.", "r²SCAN": 1.13, "HSE06": 1.15, "PBEsol": 0.98}, {"member": "v_Cd–H_i(-1)", "note": "The Te is on or near a site of its own, 1.7 Å from the nearest part of the defect, and has 1 H at 1.67 Å and 3 Cd at 2.91 Å. Another Te shifts the other way, by -0.70 eV in r²SCAN.", "r²SCAN": 0.69, "HSE06": 0.69, "PBEsol": 0.57}], "agreement": {"margin": 0.1, "all methods": {"on_each_member's_sign": {"agree": 2, "disagree": 0}, "on_each_pair's_order": {"agree": 1, "disagree": 0}}, "HSE06 against r²SCAN": {"on_each_member's_sign": {"agree": 2, "disagree": 0}, "on_each_pair's_order": {"agree": 1, "disagree": 0}, "mean_difference": 0.01, "mean_absolute_difference_as_percent_of_the_mean_size": 1.1, "mean_absolute_difference_in_changes_between_members_as_percent_of_their_mean_size": 4.5}, "PBEsol against r²SCAN": {"on_each_member's_sign": {"agree": 2, "disagree": 0}, "on_each_pair's_order": {"agree": 1, "disagree": 0}, "mean_difference": -0.135, "mean_absolute_difference_as_percent_of_the_mean_size": 14.8, "mean_absolute_difference_in_changes_between_members_as_percent_of_their_mean_size": 6.8}}}, {"quantity": "the Cd 3d shift of the defect's own Cd, or else of the one whose bonds it changes most, or if our count of bonds finds none, of the one within 5.5 Å that has the largest initial-state shift, against its own site in the perfect crystal (or, if it's on none, the mean of the sites), in eV", "methods_and_checks": ["Each is a ΔSCF shift in VASP, with a whole core hole, on r²SCAN's structure in a cell of 216 sites, and is positive for a higher binding energy. A small v is a vacancy. This method missed its lab check: r²SCAN's shifts of hosts' atoms were a mean 56% off those measured for the same bonds at surfaces, at interfaces and in films, mostly too large at charged defects and too small at neutral ones, and its shifts of guests were 89% off. That of Si–H in silicon had the wrong sign, and no metal's line was checked."], "members": [{"member": "v_Cd–H_i(+1)", "note": "The Cd is on or near a site of its own, 5.1 Å from the nearest part of the defect, and has 3 Te at 2.75 to 2.77 Å.", "r²SCAN": 0.66, "HSE06": 0.7, "PBEsol": 0.61}, {"member": "v_Cd–H_i(-1)", "note": "The Cd is on or near a site of its own, 4.5 Å from the nearest part of the defect, and has 4 Te at 2.79 to 2.87 Å. It was chosen for its initial-state shift.", "r²SCAN": -0.4, "HSE06": -0.4, "PBEsol": -0.36}], "agreement": {"margin": 0.1, "all methods": {"on_each_member's_sign": {"agree": 2, "disagree": 0}, "on_each_pair's_order": {"agree": 1, "disagree": 0}}, "HSE06 against r²SCAN": {"on_each_member's_sign": {"agree": 2, "disagree": 0}, "on_each_pair's_order": {"agree": 1, "disagree": 0}, "mean_difference": 0.02, "mean_absolute_difference_as_percent_of_the_mean_size": 3.8, "mean_absolute_difference_in_changes_between_members_as_percent_of_their_mean_size": 3.8}, "PBEsol against r²SCAN": {"on_each_member's_sign": {"agree": 2, "disagree": 0}, "on_each_pair's_order": {"agree": 1, "disagree": 0}, "mean_difference": -0.005, "mean_absolute_difference_as_percent_of_the_mean_size": 8.5, "mean_absolute_difference_in_changes_between_members_as_percent_of_their_mean_size": 8.5}}}]}